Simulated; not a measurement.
{"formula": "PdSnSb", "space_group": "P2_1/c", "property": "orbital make-up of the electronic states", "method": {"name": "r²SCAN, with Löwdin's projections of the states", "program": "our DFT code", "known_error": "In our tests on 61 crystals, our DFT code and VASP agreed within 0.05 eV on a centre and 1 point on a share nine times in ten, but another choice of orbitals often changes a share by 10 to 60% of itself, and typically moves a centre by 0.1 eV, or by 0.3 for an early metal's d and 0.7 for a metal's p."}, "notes": ["Our DFT code projects the states on free atoms' orbitals, made orthogonal by Löwdin's method, and our own script averages over energy, so counts and shares are approximate.", "A shell's centre is the mean energy of the middle 80% of its filled states, over all its element's atoms, and its marks are the means around their 10% and 90% points. Its count includes its share of the bonds, so a formally empty shell has one too.", "Energies are from the Fermi level, and states are counted down to −12 eV, or −17 for Sn 5s, Sn 5p, Sb 5s and Sb 5p. A shell may have gaps between its marks, so its centre is a mean and needn't be a level. Weight in a distant band can pull a mark far out, and the centre too.", "Densities of states are of both spins, and are converged to about 5%, except beside narrow peaks and in dips. Those at the Fermi level are averaged over about 0.1 eV, so beside a steep edge they take in its tail.", "The rest of the states lies in shells that aren't named, such as most elements' outer s, or in no orbital, as between the atoms. Most metals' empty p shells aren't projected on, so their neighbours' counts and shares take in part of that weight.", "These states are calculated without spin–orbit coupling, which would split Sb 5p and Sn 5p."], "structure": {"cell": {"a": 6.795, "b": 6.755, "c": 6.906, "beta": 119.58}, "sites": [["Pd", "4e", 0.2409, 0.0038, 0.0076], ["Sn", "4e", 0.1577, 0.6424, 0.823], ["Sb", "4e", 0.3422, 0.1317, 0.6936]], "relaxed_in": "r²SCAN", "starting_structure": "a guess, made by putting other elements into another crystal's structure, and relaxing or resizing it with learned potentials"}, "values": {"filled_shells": {"Pd 4d": {"electrons_per_atom": 9.3, "centre_eV": -3.85, "lower_mark_eV": -5.3, "upper_mark_eV": -2.5}, "Sn 5s": {"electrons_per_atom": 1.6, "centre_eV": -7.16, "lower_mark_eV": -9.8, "upper_mark_eV": -2.4}, "Sn 5p": {"electrons_per_atom": 2.4, "centre_eV": -3.2, "lower_mark_eV": -7.9, "upper_mark_eV": -0.7}, "Sb 5s": {"electrons_per_atom": 1.7, "centre_eV": -9.42, "lower_mark_eV": -11.1, "upper_mark_eV": -4.1}, "Sb 5p": {"electrons_per_atom": 3.3, "centre_eV": -3.06, "lower_mark_eV": -6.4, "upper_mark_eV": -0.7}}, "states_at_the_fermi_level_per_eV_per_atom": 0.19, "mean_states_per_eV_per_atom_in_ranges_from_the_fermi_level": {"−1.5 to 0 eV": 0.43, "−0.3 to 0 eV": 0.22, "0 to 0.3 eV": 0.22, "0 to 1.5 eV": 0.39}, "shares_at_the_fermi_level_percent": {"Sb 5p": 36, "Sn 5p": 28, "Pd 4d": 18, "Sn 5s": 8, "Sb 5s": 6, "the rest": 4}, "states_at_the_fermi_level_per_eV_per_atom_of_its_element": {"Pd 4d": 0.11, "Sn 5s": 0.045, "Sn 5p": 0.16, "Sb 5s": 0.035, "Sb 5p": 0.21}}, "ground_state": {"method": "r²SCAN", "program": "our DFT code", "energy_above_hull_meV_per_atom": 0, "magnetic_order": "none"}, "notes_on_the_results": {"notes": ["Within 1.5 eV of the Fermi level the density of states, per eV and atom and averaged over about 0.1 eV, is highest (0.54) at −1.15 eV. Within 1.5 eV of the Fermi level it is lowest (0.17) at +0.05 eV."]}, "run_times": {"this_property": ["Our DFT code, r²SCAN single point with density of states (12 atoms, 6×6×6 k-mesh, 1,210-point k-mesh for the density of states): 63 s on 16 vCPUs (AMD EPYC)."]}}